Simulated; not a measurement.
{"material": "I4/mmm Ba₂ZrO₄(001) on P4₂/mnm SnO₂(110)", "family": "junctions of semiconductors and insulators", "design": {"substrate": "SnO2", "film": "Ba2ZrO4", "fit": 1}, "method": "One abrupt interface between two stoichiometric slabs in vacuum, at 0 K, with the film strained to the substrate. Indices are on the axes of each space group's standard setting. Each crystal was relaxed beforehand in r²SCAN+rVV10 in VASP. The learned potential PET-MAD ranked its faces and endings, and with D3 chose the arrangement, and but for magnetic metals and some other magnets set the film's thinning and inner displacements and each slab's far face, which DFT holds as they are. r²SCAN+rVV10 in our DFT code (PAW, 480 eV, dipole correction) relaxed up to 6 Å on each side of the interface, and the same atoms of each slab alone, for up to three pairs of endings. The values are those of the pair with the highest work of separation less the cost of its two cuts, which is the potential's less what the bare slabs gain in DFT. Band edges are those of the unstrained bulk crystals in HSE06, plus any spin–orbit shift from r²SCAN in VASP, lined up by the atoms' potentials in each slab's middle, and followed to the interface along any field there.", "check_against_measurements": {"summary": "The valence offsets were compared with published measurements on 103 pairs, whatever face was measured, and the conduction offsets on 40, many of them derived from measured gaps. They were 0.91 and 0.93 eV off (root mean square). Half of the valence offsets were within 0.38 eV, but 19 missed by over 1 eV, and the worst by 3.9 eV. Sorted afterwards, those with a face that is said to be made neutral by a partly filled plane, or with a warning of a field, did no better than predicting no change, and those with a gap of over 6 eV were about 1.2 eV off. The work and the dipole are unchecked. About a fifth of the library was added after this comparison: most of its magnets, ordered alloys and semimetals, every crystal of over 24 atoms, and those with Pr, Nd or a noble gas.", "properties": {"valence offset": {"bar": "missed, with a mean error in a change of 0.92 eV, against a bar of 0.35 and 1.76 for predicting no change", "least_change_taken_as_resolved": "0.95 eV"}, "conduction offset": {"bar": "missed, with a mean error in a change of 0.70 eV, against a bar of 0.35 and 1.42 for predicting no change", "least_change_taken_as_resolved": "0.95 eV"}}}, "known_limit": "Our DFT code often warns that a k-mesh, which is shifted off Γ, lacks the crystal's symmetry. For 107 bulk crystals with that warning, the HSE06 gaps were within 0.1 eV of VASP's. Its effect on the slabs is untested.", "warnings": ["Nothing tests how far the two crystals would react in time, or whether this interface could be grown. Other faces, endings or oxygen contents can give very different values."], "caution": "Some of these results are doubtful; see the notes after them.", "substrate": {"formula": "SnO2", "space_group": "P4_2/mnm", "lattice_lengths_A": [4.752, 4.752, 3.205], "face": "(110)", "cells_in_the_ending": 1, "outer_planes_before_relaxing": "O, Sn₂O₂ at 1.3 Å, O at 2.6 Å", "on_the_relaxed_bare_face": "each element's outermost atom lies at a depth of 0.0 Å for O and 1.2 Å for Sn", "hse06_gap_eV": 2.85, "r2scan_rvv10_gap_without_spin_orbit_coupling_eV": 1.75, "spin_orbit_coupling_included": true, "bare_ionisation_energy_eV": 9.13, "bare_electron_affinity_eV": 6.27}, "film": {"formula": "Ba2ZrO4", "space_group": "I4/mmm", "lattice_lengths_A": [4.182, 4.182, 13.431], "face": "(001)", "cells_in_the_ending": 1, "outer_planes_before_relaxing": "BaO, ZrO₂ at 2.1 Å", "on_the_relaxed_bare_face": "each element's outermost atom lies at a depth of 0.0 Å for O, 0.1 Å for Ba and 2.1 Å for Zr", "note": "The lattice lengths are the unstrained crystal's, and the bare levels the strained film's.", "hse06_gap_eV": 4.61, "r2scan_rvv10_gap_without_spin_orbit_coupling_eV": 3.61, "spin_orbit_coupling_included": true, "bare_ionisation_energy_eV": 4.69, "bare_electron_affinity_eV": 0.08}, "fit": "5 cells of Ba₂ZrO₄(001) on 4 of SnO₂(110), with [120] along [1-12], in 86.1 Å² and 249 atoms; the film is strained by +1.6% and −3.1% in the plane and +0.7% along its normal", "values": {"valence_offset_eV": 1.87, "conduction_offset_eV": 3.62, "work_of_separation_J_per_m2": 1.04, "shortest_distance_across_A": 1.95, "interface_dipole_eV": -2.57, "alignment": "staggered (type II), with the lower conduction edge in SnO₂ and the higher valence edge in Ba₂ZrO₄"}, "standard_errors": {}, "definitions": {"valence_offset_eV": "The film's valence edge less the substrate's.", "conduction_offset_eV": "The film's conduction edge less the substrate's.", "work_of_separation_J_per_m2": "The energy to part the interface into two relaxed slabs, with the film still strained.", "shortest_distance_across_A": "The shortest distance between an atom of the substrate and one of the film.", "interface_dipole_eV": "How far joining raises the film's levels against the substrate's, from where a common vacuum level puts them."}, "search": ["the learned potential PET-MAD, with D3's dispersion, relaxed 32 placings, and has a work of separation of 0.95 J/m² for this one", "SnO₂ ends, before relaxing and in one cell of its face, in O, Sn₂O₂ at 1.3 Å, O at 2.6 Å", "Ba₂ZrO₄ ends, before relaxing and in one cell of its face, in BaO, ZrO₂ at 2.1 Å"], "other_endings": [], "bonding": "shortest distance across 1.95 Å (O–Sn, the film's atom first); contacts within 1.17 times their covalent radii and 0.7 Å of both atoms' shortest: O–Sn 1.2 per nm² at 1.95 Å, Ba–O 5.8 per nm² at 2.68–3.25 Å, Ba–Sn 2.3 per nm² at 3.81–3.82 Å", "structure": {"cell_A": [[6.41, 6.72, 0.0], [-6.41, 6.72, 0.0], [0.0, 0.0, 53.76]], "symbols": "O Sn Sn O O O O Sn Sn O O O O Sn Sn O O O O Sn Sn O O O O Sn Sn O O O O Sn Sn O O O O Sn Sn O O O O Sn Sn O O O O Sn Sn O O O O Sn Sn O O O O Sn Sn O O O O Sn Sn O O O O Sn Sn O O O O Sn Sn O O O O Sn Sn O O O O Sn Sn O O O O Sn Sn O O O O Sn Sn O O O O Sn Sn O O O O Sn Sn O O O O Sn Sn O O O O Sn Sn O O O O Sn Sn O O O O Sn Sn O O O O Ba Zr O O Ba O O Ba Zr O O Ba O O Ba Zr O O Ba O O Ba Zr O O Ba O O Ba Zr O O Ba O O Ba Zr O O Ba O O Ba Zr O O Ba O O Ba Zr O O Ba O O Ba Zr O O Ba O O Ba Zr O O Ba O O Ba Zr O O Ba O O Ba Zr O O Ba O O Ba Zr O O Ba O O Ba Zr O O Ba O O Ba Zr O O Ba O", "substrate_atoms": 144, "positions_from_the_learned_potential_A": [[3.2, 6.72, 7.17], [-3.21, 10.08, 8.6], [4.81, 6.72, 8.33], [-1.6, 8.83, 8.34], [-1.6, 11.32, 8.34], [3.21, 6.72, 9.78], [-3.21, 10.08, 10.6], [-3.2, 6.72, 11.83], [-1.6, 10.08, 11.92], [4.81, 5.4, 11.87], [-1.6, 8.03, 11.87], [3.2, 3.36, 13.17], [-3.2, 6.72, 13.92], [3.2, 3.36, 15.23], [-1.6, 6.72, 15.23], [-1.6, 8.77, 15.23], [-1.6, 11.39, 15.23], [-3.2, 6.72, 16.53], [3.2, 3.36, 17.28], [-3.2, 6.72, 18.59], [-1.6, 10.08, 18.59], [4.81, 5.41, 18.59], [-1.6, 8.03, 18.59], [3.2, 3.36, 19.89], [-3.2, 6.72, 20.64], [3.2, 3.36, 21.97], [-1.6, 6.72, 21.86], [-1.61, 8.77, 21.98], [-1.61, 11.4, 21.98], [-3.2, 6.74, 23.2], [3.18, 3.35, 24.06], [-3.2, 6.74, 25.16], [-1.59, 10.07, 25.4], [4.78, 5.48, 25.57], [-1.59, 7.97, 25.5], [-3.15, 10.06, 26.66], [-0.0, 6.72, 7.17], [-0.0, 3.36, 8.6], [1.6, 6.72, 8.33], [1.6, 2.11, 8.34], [1.6, 4.6, 8.34], [0.0, 6.72, 9.78], [-0.0, 3.36, 10.6], [-0.0, 13.44, 11.83], [1.6, 3.36, 11.92], [1.6, 5.4, 11.87], [-4.81, 8.03, 11.87], [0.0, 3.36, 13.17], [0.0, 0.0, 13.92], [0.0, 3.36, 15.23], [-4.81, 6.72, 15.23], [1.6, 2.05, 15.23], [1.6, 4.67, 15.23], [0.0, 0.0, 16.53], [0.0, 3.36, 17.28], [0.0, 0.0, 18.59], [1.6, 3.36, 18.59], [1.6, 5.41, 18.59], [-4.81, 8.03, 18.59], [0.0, 3.36, 19.89], [0.0, 0.0, 20.64], [0.01, 3.36, 21.97], [-4.82, 6.72, 21.89], [1.6, 2.05, 21.98], [1.61, 4.68, 21.98], [0.0, 0.0, 23.27], [0.03, 3.37, 24.06], [0.01, 13.41, 25.27], [1.6, 3.37, 25.52], [1.59, 5.5, 25.63], [-4.8, 7.96, 25.63], [-0.06, 3.39, 26.66], [6.41, 6.72, 7.17], [-0.0, 10.08, 8.6], [-4.81, 6.72, 8.33], [1.6, 8.83, 8.34], [1.6, 11.32, 8.34], [0.0, 13.44, 9.78], [-0.0, 10.08, 10.6], [-0.0, 6.72, 11.83], [1.6, 10.08, 11.92], [-4.81, 5.4, 11.87], [1.6, 8.03, 11.87], [-0.0, 10.08, 13.17], [0.0, 6.72, 13.92], [0.0, 10.08, 15.23], [1.6, 6.72, 15.23], [1.6, 8.77, 15.23], [1.6, 11.39, 15.23], [0.0, 6.72, 16.53], [0.0, 10.08, 17.28], [0.0, 6.72, 18.59], [1.6, 10.08, 18.59], [-4.81, 5.41, 18.59], [1.6, 8.03, 18.59], [0.0, 10.08, 19.89], [0.0, 6.72, 20.64], [-0.0, 10.08, 21.93], [1.61, 6.72, 21.88], [1.6, 8.77, 21.98], [1.6, 11.39, 21.98], [0.0, 6.71, 23.2], [-0.02, 10.08, 24.0], [-0.0, 6.72, 25.16], [1.61, 10.09, 25.32], [-4.77, 5.47, 25.45], [1.56, 7.99, 25.45], [0.04, 10.18, 26.59], [-3.21, 6.72, 7.17], [3.2, 10.08, 8.6], [-1.6, 6.72, 8.33], [-1.6, 2.11, 8.34], [-1.6, 4.6, 8.34], [-3.2, 6.72, 9.78], [3.2, 10.08, 10.6], [3.2, 6.72, 11.83], [-1.6, 3.36, 11.92], [-1.6, 5.4, 11.87], [4.81, 8.03, 11.87], [-3.2, 3.36, 13.17], [3.2, 6.72, 13.92], [3.2, 10.08, 15.23], [4.81, 6.72, 15.23], [-1.6, 2.05, 15.23], [-1.6, 4.67, 15.23], [3.2, 6.72, 16.53], [3.2, 10.08, 17.28], [3.2, 6.72, 18.59], [-1.6, 3.36, 18.59], [-1.6, 5.41, 18.59], [4.81, 8.03, 18.59], [3.2, 10.08, 19.89], [3.2, 6.72, 20.64], [-3.2, 3.36, 21.93], [4.81, 6.72, 21.91], [-1.6, 2.05, 21.99], [-1.6, 4.67, 21.98], [3.2, 6.72, 23.26], [-3.19, 3.36, 23.99], [3.2, 6.77, 25.26], [-1.61, 3.38, 25.39], [-1.61, 5.48, 25.47], [4.83, 7.98, 25.56], [3.17, 10.01, 26.59], [0.31, 12.83, 46.59], [1.59, 10.14, 46.49], [0.31, 12.83, 44.52], [-0.34, 10.81, 44.53], [-4.19, 5.42, 44.5], [1.59, 10.14, 42.5], [0.31, 12.83, 42.36], [1.59, 10.14, 39.88], [0.31, 12.83, 39.75], [1.59, 10.14, 37.75], [-4.18, 5.43, 37.75], [-0.33, 10.81, 37.75], [0.31, 12.83, 35.75], [1.59, 10.14, 35.63], [0.31, 12.77, 33.18], [1.59, 10.13, 32.96], [0.29, 12.84, 30.94], [-0.35, 10.81, 30.85], [-4.21, 5.42, 31.04], [1.59, 10.15, 28.89], [0.27, 13.06, 28.89], [-2.26, 4.76, 46.59], [-0.97, 2.08, 46.49], [-2.26, 4.77, 44.52], [3.51, 9.47, 44.53], [-0.34, 4.07, 44.5], [-0.98, 2.08, 42.5], [-2.26, 4.77, 42.36], [-0.97, 2.07, 39.88], [-2.26, 4.76, 39.75], [-0.97, 2.07, 37.75], [-0.33, 4.09, 37.75], [3.51, 9.46, 37.75], [-2.26, 4.76, 35.75], [-0.97, 2.07, 35.63], [-2.32, 4.67, 33.21], [-1.02, 2.07, 32.97], [-2.28, 4.79, 31.0], [3.52, 9.46, 30.84], [-0.35, 4.1, 31.07], [-0.92, 2.13, 28.92], [-2.21, 5.08, 29.0], [-0.98, 8.8, 46.59], [0.31, 6.11, 46.49], [-0.98, 8.8, 44.52], [-1.62, 6.78, 44.53], [0.94, 8.11, 44.5], [0.31, 6.11, 42.5], [-0.98, 8.8, 42.36], [0.31, 6.11, 39.88], [-0.97, 8.79, 39.75], [0.31, 6.11, 37.75], [0.95, 8.12, 37.75], [-1.62, 6.77, 37.75], [-0.97, 8.79, 35.75], [0.31, 6.1, 35.63], [-0.89, 8.88, 33.22], [0.33, 6.13, 32.99], [-0.96, 8.77, 31.0], [-1.61, 6.78, 31.26], [0.97, 8.12, 31.02], [0.28, 6.0, 29.0], [-1.04, 8.5, 29.01], [2.87, 7.45, 46.59], [4.15, 4.77, 46.49], [2.87, 7.45, 44.52], [2.23, 5.43, 44.53], [4.79, 6.76, 44.5], [4.15, 4.76, 42.5], [2.87, 7.46, 42.36], [4.15, 4.76, 39.88], [2.87, 7.45, 39.75], [4.15, 4.76, 37.75], [4.79, 6.78, 37.75], [2.23, 5.43, 37.75], [2.87, 7.45, 35.75], [4.15, 4.76, 35.63], [2.87, 7.52, 33.18], [4.19, 4.77, 32.97], [2.89, 7.43, 30.93], [2.23, 5.43, 31.11], [4.79, 6.78, 31.15], [4.09, 4.68, 28.91], [2.92, 7.2, 28.89], [1.59, 3.42, 46.59], [-3.54, 7.46, 46.49], [1.59, 3.42, 44.52], [0.94, 1.4, 44.53], [-2.9, 9.45, 44.5], [-3.54, 7.45, 42.5], [1.59, 3.42, 42.36], [-3.54, 7.45, 39.88], [1.59, 3.42, 39.75], [-3.54, 7.45, 37.75], [-2.9, 9.47, 37.75], [0.95, 1.4, 37.75], [1.59, 3.42, 35.75], [-3.54, 7.45, 35.63], [1.58, 3.43, 33.26], [-3.57, 7.43, 32.99], [1.59, 3.42, 31.08], [0.95, 1.4, 31.09], [-2.89, 9.44, 31.11], [-3.52, 7.57, 28.98], [1.61, 3.43, 29.08]], "relaxed_positions_A": [[3.2, 6.72, 7.17], [-3.21, 10.08, 8.6], [4.81, 6.72, 8.33], [-1.6, 8.83, 8.34], [-1.6, 11.32, 8.34], [3.21, 6.72, 9.78], [-3.21, 10.08, 10.6], [-3.2, 6.72, 11.83], [-1.6, 10.08, 11.92], [4.81, 5.4, 11.87], [-1.6, 8.03, 11.87], [3.2, 3.36, 13.17], [-3.2, 6.72, 13.92], [3.2, 3.36, 15.23], [-1.6, 6.72, 15.23], [-1.6, 8.77, 15.23], [-1.6, 11.39, 15.23], [-3.2, 6.72, 16.53], [3.2, 3.36, 17.28], [-3.2, 6.72, 18.59], [-1.6, 10.08, 18.59], [4.81, 5.41, 18.59], [-1.6, 8.03, 18.59], [3.2, 3.36, 19.89], [-3.2, 6.72, 20.64], [3.2, 3.36, 21.98], [-1.61, 6.72, 21.86], [-1.6, 8.77, 21.94], [-1.61, 11.4, 21.95], [-3.18, 6.74, 23.18], [3.19, 3.38, 24.04], [-3.19, 6.75, 25.13], [-1.59, 10.1, 25.39], [4.72, 5.46, 25.52], [-1.57, 7.99, 25.42], [-3.15, 10.03, 26.66], [-0.0, 6.72, 7.17], [-0.0, 3.36, 8.6], [1.6, 6.72, 8.33], [1.6, 2.11, 8.34], [1.6, 4.6, 8.34], [0.0, 6.72, 9.78], [-0.0, 3.36, 10.6], [-0.0, 13.44, 11.83], [1.6, 3.36, 11.92], [1.6, 5.4, 11.87], [-4.81, 8.03, 11.87], [0.0, 3.36, 13.17], [0.0, 0.0, 13.92], [0.0, 3.36, 15.23], [-4.81, 6.72, 15.23], [1.6, 2.05, 15.23], [1.6, 4.67, 15.23], [0.0, 0.0, 16.53], [0.0, 3.36, 17.28], [0.0, 0.0, 18.59], [1.6, 3.36, 18.59], [1.6, 5.41, 18.59], [-4.81, 8.03, 18.59], [0.0, 3.36, 19.89], [0.0, 0.0, 20.64], [0.01, 3.36, 21.98], [-4.85, 6.72, 21.97], [1.6, 2.05, 21.95], [1.61, 4.68, 21.93], [0.0, -0.0, 23.36], [0.03, 3.43, 24.03], [0.02, 13.41, 25.7], [1.61, 3.36, 25.49], [1.59, 5.5, 25.62], [-4.72, 8.01, 25.49], [-0.05, 3.41, 26.62], [6.41, 6.72, 7.17], [-0.0, 10.08, 8.6], [-4.81, 6.72, 8.33], [1.6, 8.83, 8.34], [1.6, 11.32, 8.34], [0.0, 13.44, 9.78], [-0.0, 10.08, 10.6], [-0.0, 6.72, 11.83], [1.6, 10.08, 11.92], [-4.81, 5.4, 11.87], [1.6, 8.03, 11.87], [0.0, 10.08, 13.17], [0.0, 6.72, 13.92], [0.0, 10.08, 15.23], [1.6, 6.72, 15.23], [1.6, 8.77, 15.23], [1.6, 11.39, 15.23], [0.0, 6.72, 16.53], [0.0, 10.08, 17.28], [0.0, 6.72, 18.59], [1.6, 10.08, 18.59], [-4.81, 5.41, 18.59], [1.6, 8.03, 18.59], [0.0, 10.08, 19.89], [0.0, 6.72, 20.64], [-0.0, 10.09, 21.95], [1.62, 6.72, 21.89], [1.6, 8.77, 21.94], [1.6, 11.39, 21.94], [0.0, 6.7, 23.18], [-0.02, 10.06, 23.98], [0.0, 6.73, 25.14], [1.61, 10.12, 25.3], [-4.72, 5.46, 25.33], [1.56, 8.02, 25.38], [0.04, 10.22, 26.57], [-3.21, 6.72, 7.17], [3.2, 10.08, 8.6], [-1.6, 6.72, 8.33], [-1.6, 2.11, 8.34], [-1.6, 4.6, 8.34], [-3.2, 6.72, 9.78], [3.2, 10.08, 10.6], [3.2, 6.72, 11.83], [-1.6, 3.36, 11.92], [-1.6, 5.4, 11.87], [4.81, 8.03, 11.87], [-3.2, 3.36, 13.17], [3.2, 6.72, 13.92], [3.2, 10.08, 15.23], [4.81, 6.72, 15.23], [-1.6, 2.05, 15.23], [-1.6, 4.67, 15.23], [3.2, 6.72, 16.53], [3.2, 10.08, 17.28], [3.2, 6.72, 18.59], [-1.6, 3.36, 18.59], [-1.6, 5.41, 18.59], [4.81, 8.03, 18.59], [3.2, 10.08, 19.89], [3.2, 6.72, 20.64], [-3.2, 3.36, 21.94], [4.84, 6.72, 22.0], [-1.6, 2.05, 21.95], [-1.6, 4.67, 21.93], [3.18, 6.72, 23.27], [-3.18, 3.37, 23.97], [3.2, 6.79, 25.28], [-1.62, 3.38, 25.37], [-1.6, 5.49, 25.43], [4.8, 8.02, 25.46], [3.17, 10.01, 26.57], [0.28, 12.8, 46.54], [1.57, 10.11, 46.43], [0.28, 12.8, 44.47], [-0.36, 10.78, 44.47], [-4.21, 5.38, 44.45], [1.56, 10.11, 42.45], [0.28, 12.8, 42.31], [1.57, 10.1, 39.83], [0.28, 12.79, 39.7], [1.57, 10.1, 37.7], [-4.2, 5.4, 37.7], [-0.36, 10.77, 37.7], [0.28, 12.79, 35.7], [1.57, 10.1, 35.57], [0.3, 12.72, 33.07], [1.6, 10.0, 32.94], [0.29, 12.79, 31.12], [-0.35, 10.81, 30.74], [-4.28, 5.46, 30.56], [1.58, 9.94, 28.81], [0.13, 13.43, 27.64], [-2.28, 4.73, 46.54], [-1.0, 2.05, 46.43], [-2.28, 4.73, 44.47], [3.49, 9.43, 44.47], [-0.36, 4.04, 44.45], [-1.0, 2.04, 42.45], [-2.28, 4.73, 42.31], [-1.0, 2.04, 39.83], [-2.28, 4.73, 39.7], [-1.0, 2.04, 37.7], [-0.36, 4.06, 37.7], [3.49, 9.43, 37.7], [-2.28, 4.73, 35.7], [-1.0, 2.04, 35.57], [-2.47, 4.7, 33.07], [-1.06, 2.15, 32.93], [-2.33, 4.78, 30.87], [3.48, 9.43, 30.83], [-0.38, 4.11, 31.08], [-1.02, 2.15, 28.78], [-2.08, 4.89, 28.89], [-1.0, 8.76, 46.54], [0.28, 6.08, 46.43], [-1.0, 8.76, 44.47], [-1.64, 6.74, 44.47], [0.92, 8.07, 44.45], [0.28, 6.07, 42.45], [-1.0, 8.77, 42.31], [0.29, 6.07, 39.83], [-1.0, 8.76, 39.7], [0.29, 6.07, 37.7], [0.93, 8.09, 37.7], [-1.64, 6.74, 37.7], [-1.0, 8.76, 35.7], [0.29, 6.07, 35.57], [-0.97, 8.86, 33.09], [0.29, 6.09, 32.91], [-0.98, 8.74, 30.89], [-1.66, 6.76, 31.13], [0.97, 8.08, 30.99], [0.28, 5.93, 28.87], [-1.03, 8.48, 28.9], [2.85, 7.42, 46.54], [4.13, 4.73, 46.43], [2.85, 7.42, 44.47], [2.2, 5.4, 44.47], [4.76, 6.73, 44.45], [4.13, 4.73, 42.45], [2.85, 7.42, 42.31], [4.13, 4.73, 39.83], [2.85, 7.42, 39.7], [4.13, 4.73, 37.7], [4.77, 6.75, 37.7], [2.21, 5.4, 37.7], [2.85, 7.42, 35.7], [4.13, 4.73, 35.57], [3.0, 7.43, 33.01], [4.09, 4.66, 32.95], [2.89, 7.39, 30.85], [2.23, 5.39, 31.01], [4.84, 6.72, 30.67], [4.07, 4.72, 28.82], [2.76, 7.28, 28.77], [1.56, 3.39, 46.54], [-3.56, 7.42, 46.43], [1.56, 3.39, 44.47], [0.92, 1.37, 44.47], [-2.93, 9.42, 44.45], [-3.56, 7.42, 42.45], [1.57, 3.39, 42.31], [-3.56, 7.42, 39.83], [1.57, 3.38, 39.7], [-3.56, 7.42, 37.7], [-2.92, 9.43, 37.7], [0.93, 1.36, 37.7], [1.57, 3.38, 35.7], [-3.56, 7.42, 35.57], [1.61, 3.33, 33.13], [-3.5, 7.47, 32.96], [1.54, 3.38, 30.97], [0.91, 1.33, 30.9], [-2.92, 9.42, 30.96], [-3.57, 7.64, 28.82], [1.58, 3.44, 28.97]], "largest_force_eV_per_A": 0.043}, "notes_on_the_results": {"warnings": ["The joined cell has rearranged, moving an atom of O in Ba₂ZrO₄ by 1.3 Å, and another search could end elsewhere.", "The crystals have begun to react or mix, and the values include that. These atoms have lost at least half of their shortest bonds to their own crystal, and are bonded to the other: 1 O of Ba₂ZrO₄ (from Zr to Sn)."]}, "run_times": ["structure search with the learned potential PET-MAD and D3 (249 atoms): 546 s on 16 vCPUs (Intel Xeon).", "r²SCAN+rVV10 potentials and edges of a bulk crystal in our DFT code, 2 runs (6 to 7 atoms): 6 to 8 s each on 16 vCPUs (AMD EPYC, Intel Xeon).", "HSE06 band edges of a bulk crystal in our DFT code, 2 runs (6 to 7 atoms): 5 to 9 s each on 16 vCPUs (AMD EPYC).", "r²SCAN+rVV10 relaxation of a slab in our DFT code, 3 runs (105 to 249 atoms): 62 to 930 s each on 16 vCPUs (AMD EPYC).", "r²SCAN+rVV10 single point of a slab in our DFT code, 3 runs (105 to 249 atoms): 35 to 266 s each on 16 vCPUs (AMD EPYC)."]}